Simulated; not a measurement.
{"series": "Adsorption of compounds of Mo on aminated monoclinic HfO₂(001), with 3.8 bridging NH₂ and 3.8 bridging OH per nm²", "what_changes": "the ligands", "about": "These values are gathered from the members' own records, and the series may have further members that aren't given here. A pair of members is compared in the methods that have both. The methods disagree on it if two put it in opposite orders, each by more than any stated margin, and it's otherwise too close to tell if one is within that margin. Signs are counted likewise. A percentage is null where the mean size is within the margin. Agreement between methods doesn't show that they're right.", "quantities": [{"quantity": "adsorption energy, in eV", "methods_and_checks": ["Plane-wave PAW DFT, with one adsorbate in a periodic slab's cell. A learned potential proposed the poses, r²SCAN+rVV10 relaxed the best, and the other functionals took its lowest structure, which they relaxed again on metals and left as it was elsewhere, so another form may be lower in them. Each value is for the lowest structure found in which the adsorbate stays whole, counted from the clean slab and the free adsorbate, and is negative for binding. A member that reacted in every start, or in effect in its lowest structure, is missing. Reactions weren't searched for and no barrier was calculated, so a member with no remark on a lower product may be only metastable too. Members can also differ in their cell, as each one's coverage shows, and unlike surfaces in their slab's thickness and in how fully they're ended."], "members": [{"member": "MoO2Cl2", "note": "0.9 per nm²; Mo bonded to the surface's O at 1.98 Å, hydrogen-bonded; counted from a metastable form of the clean slab; its class is unchecked against measurements", "r²SCAN+rVV10": -1.93, "rev-vdW-DF2": -1.52, "RPBE-D3": -1.47, "HSE06-D3": -2.14, "ωB97M-V": -2.01}, {"member": "MoCl5", "note": "0.9 per nm²; Mo bonded to the surface's O at 1.94 Å, hydrogen-bonded, with 1 Mo–Cl bond much stretched; counted from a metastable form of the clean slab; its class is unchecked against measurements; its own record has a doubt", "r²SCAN+rVV10": -1.97, "rev-vdW-DF2": -1.55, "RPBE-D3": -1.37, "HSE06-D3": -2.19, "ωB97M-V": -2.19}, {"member": "MoF6", "note": "0.9 per nm²; Mo bonded to the surface's O at 1.87 Å, hydrogen-bonded; counted from a metastable form of the clean slab; the search also met a lower product of a reaction, at -2.68 eV in r²SCAN+rVV10; its class is unchecked against measurements", "r²SCAN+rVV10": -1.45, "rev-vdW-DF2": -0.88, "RPBE-D3": -0.54, "HSE06-D3": -1.27, "ωB97M-V": -1.39}, {"member": "Mo(CO)6", "note": "0.9 per nm²; O partly bonded to the surface's Hf at 3.02 Å; counted from a metastable form of the clean slab; its class is unchecked against measurements", "r²SCAN+rVV10": -0.64, "rev-vdW-DF2": -0.43, "RPBE-D3": -0.54, "HSE06-D3": -0.76, "ωB97M-V": -0.7}], "agreement": {"margin": 0.05, "all methods": {"on_each_member's_sign": {"agree": 4, "disagree": 0}, "on_each_pair's_order": {"agree": 4, "disagree": 1, "too_close_to_tell": 1}}, "rev-vdW-DF2 against r²SCAN+rVV10": {"on_each_member's_sign": {"agree": 4, "disagree": 0}, "on_each_pair's_order": {"agree": 5, "disagree": 0, "too_close_to_tell": 1}, "mean_difference": 0.402, "mean_absolute_difference_as_percent_of_the_mean_size": 26.9, "mean_absolute_difference_in_changes_between_members_as_percent_of_their_mean_size": 24.4}, "RPBE-D3 against r²SCAN+rVV10": {"on_each_member's_sign": {"agree": 4, "disagree": 0}, "on_each_pair's_order": {"agree": 4, "disagree": 0, "too_close_to_tell": 2}, "mean_difference": 0.517, "mean_absolute_difference_as_percent_of_the_mean_size": 34.6, "mean_absolute_difference_in_changes_between_members_as_percent_of_their_mean_size": 57.5}, "HSE06-D3 against r²SCAN+rVV10": {"on_each_member's_sign": {"agree": 4, "disagree": 0}, "on_each_pair's_order": {"agree": 5, "disagree": 0, "too_close_to_tell": 1}, "mean_difference": -0.0925, "mean_absolute_difference_as_percent_of_the_mean_size": 12.2, "mean_absolute_difference_in_changes_between_members_as_percent_of_their_mean_size": 28.9}, "ωB97M-V against r²SCAN+rVV10": {"on_each_member's_sign": {"agree": 4, "disagree": 0}, "on_each_pair's_order": {"agree": 5, "disagree": 0, "too_close_to_tell": 1}, "mean_difference": -0.075, "mean_absolute_difference_as_percent_of_the_mean_size": 7.0, "mean_absolute_difference_in_changes_between_members_as_percent_of_their_mean_size": 19.2}}}]}